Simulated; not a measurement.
{"formula": "Rb2GdIrO6", "space_group": "Fm-3m", "property": "magnetic ground state among collinear orders", "method": {"name": "r²SCAN", "program": "The DFT code, and the DFT code for spin–orbit coupling, in r²SCAN's locally collinear form", "known_error": "On compounds whose moments are Gd's in our tests, it told rightly whether a magnet has a net moment or is an antiferromagnet in 74 of 88, and gave a net moment to 14 of the 68 antiferromagnets. Its competing phases and elements may have used any of our builds. Put on one zero, their energies agreed within 0.13 meV per atom in nine of ten, but about one magnetic run in fifty ended in another state."}, "notes": ["The moments are spins alone, and a site's is that within a sphere whose radius is about 0.4 of its atom's shortest bond. That holds only a third to three quarters of a 4d or 5d ion's spin.", "The values with spin–orbit coupling rest on a further run, with no atom moved and the spins started along c. All the others leave it out.", "Without a U, r²SCAN can turn an insulating oxide or halide with moments into a metal.", "The magnetic orders were compared without spin–orbit coupling, which is strong on Ir, and can change which is lowest.", "r²SCAN can give a metal moments that are too large, or that the real one lacks, and can choose the wrong order."], "caution": "Some of these results are doubtful; see the notes after them.", "structure": {"cell": {"a": 8.38}, "sites": [["Rb", "8c", 0.25, 0.25, 0.25], ["Gd", "4a", 0, 0, 0], ["Ir", "4b", 0.5, 0.5, 0.5], ["O", "24e", 0.2733, 0, 0]], "relaxed_in": "r²SCAN", "starting_structure": "a guess, made by putting other elements into another crystal's structure, and relaxing or resizing it with learned potentials"}, "values": {"magnetic_order": "antiferromagnetic", "kind_of_order_is_decided_in_this_method": false, "net_moment_μB_per_formula_unit": 0.0, "site_moments_μB": {"Gd": [6.84, -6.84], "Ir": [0.66, -0.66], "O": [0.12, -0.12, 0.08, -0.08]}, "with_spin_orbit": {"sizes_of_spin_moments_μB": {"Gd": 6.81, "Ir": 0.58}}, "without_it_on_the_same_k_points": {"sizes_of_spin_moments_μB": {"Gd": 6.84, "Ir": 0.67}}, "list_of_orders": [{"order": "the ground state's order (spins opposed in half of the Ir–Ir pairs at 5.93 Å, half of the Gd–Gd pairs at 5.93 Å and half of the Gd–Ir pairs at 4.19 Å)", "energy_meV_per_magnetic_atom": -29}, {"order": "Gd opposed to Ir (spins opposed in none of the Ir–Ir pairs at 5.93 Å, none of the Gd–Gd pairs at 5.93 Å and all of the Gd–Ir pairs at 4.19 Å)", "energy_meV_per_magnetic_atom": -26}, {"order": "spins opposed in 2/3 of the Ir–Ir pairs at 5.93 Å, 2/3 of the Gd–Gd pairs at 5.93 Å and 2/3 of the Gd–Ir pairs at 4.19 Å", "energy_meV_per_magnetic_atom": -21}, {"order": "parallel spins", "energy_meV_per_magnetic_atom": 0}]}, "ground_state": {"method": "r²SCAN", "program": "The DFT code, and the DFT code for spin–orbit coupling, in r²SCAN's locally collinear form", "energy_above_hull_meV_per_atom": 5}, "notes_on_the_results": {"notes": ["By their coarse meshes of k-points, the list's energies can be several meV off.", "The magnetic order is undecided, since the lowest states are too close to rank with confidence. One of them has a net moment of 5.0 μB per formula unit, and the values are for another. Ir spins are opposed in half of the Ir–Ir pairs at 5.93 Å and in all at 8.38 Å. Gd spins are opposed in half of the Gd–Gd pairs at 5.93 Å and in all at 8.38 Å. The spins form (111) layers 2.4 Å apart, two up and two down.", "This is the lowest state found from 14 collinear starts. The list's distances and energies, per Gd or Ir atom, are from rougher runs with fewer k-points, on the structure relaxed from parallel spins. With the two compared states relaxed and with the full k-points, this state lies 30 meV per Gd or Ir atom below parallel spins. The list leaves out further states, from −15.9 up.", "The Ir ions lie on a symmetry axis and, by a rough count from the net moment, may have their d level partly filled. Uniform strains that split it led to no clearly lower state, but no run started from a Jahn–Teller distortion that alternates from ion to ion. So r²SCAN could have missed a gap that needs such a distortion, or an order of the orbitals or charges.", "Spin–orbit coupling takes the ground state's density of states at the Fermi level from 0.53 to 0.34 per eV per atom. So large a change may come from a sharp peak, and is then unreliable. The states vary steeply with energy near the Fermi level, so their average can be far from the density at that level itself.", "With the coupling, single spins ended up to 55° from their starting order and axis, so its changes include that.", "With spin–orbit coupling, Ir's spin density can point many ways within each atom, and r²SCAN has no unique form for that. The run with it takes the locally collinear form, which follows the spin's direction at each point. The gap and Ir's spin can depend strongly on that choice, and on the code. The projected form, which is the DFT code's default and takes only the spin along one axis, tends to give narrower gaps, and the multicollinear form wider ones. None is known to be the most accurate.", "The integral of the spin density's size, whatever its direction, is 8.58 μB per formula unit with the coupling and 8.78 without it."]}}